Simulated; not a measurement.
{"what": "One Ar atom of 50 eV hits Si(100)-(2×1), with one F on each dimer atom, along the normal, as an ion from a plasma would", "aimed_at": "a point 0.1 Å from the highest Si atom", "series": "Other records change one of the energy, the projectile, the angle, the aim and the surface.", "method": "Born–Oppenheimer dynamics on r²SCAN forces from plane-wave PAW DFT in VASP, at a cutoff of 400 eV, with the PAW files Si_GW, H_GW, F_GW_new and Ar_GW, the Γ point, Gaussian smearing of 0.08 eV and no dipole correction. Our script moved the atoms by velocity Verlet, with a varying time step. The slab was relaxed in r²SCAN, to forces of 0.02 eV/Å, and starts at rest, with no thermal or zero-point motion. The Ar arrives as a neutral atom with 50 eV far from the surface, and stands for an ion that has been neutralised on its way in. The atoms at the slab's back are on weak springs, with friction and a mass of at least 16 daltons, so that they take up the shock as a deep solid would. Atoms over 6.1 Å to the side of the first contact have a weaker friction, which takes up what would have spread sideways, unless the projectile has touched them or they're off their sites. Spin-polarised states are tried as atoms come loose. They're also tried every 70 steps while a bond is broken. If a trial's state is lower, and the atom or group that gains the moment is loose, that gets the difference back as motion, having been pulled back by too high a state. Otherwise the difference is lost. Whatever comes clear of the slab is taken out of the cell, and its energy is corrected for the rest of its way by calculating it and the slab apart. The run ends 60 fs after the last atom had 1 eV or was on its way out, or at a limit of time or steps. It goes on for up to 510 fs after the hardest collision while a halogen, or a projectile heavier than He, is driven in and most of the energy is potential, since it may then rebound. If a bond has changed, an atom other than H is over 2 Å from its place, or the slab has gained or lost an atom, it's then relaxed with its back held, which is a sudden quench.", "surface": "The slab was cut from the bulk crystal, with 7 atomic layers and an H-capped back. The lowest 2 layers and their H are held. For this impact it was repeated sideways, to 2 times the area and thickened by 2.7 Å of its crystal. The cell is Si₁₄₄F₁₆H₃₂, over 236 Å², and 13.2 Å thick. Here only 64 atoms count as its back, and the rest are free.", "known_errors": "This is one trajectory, and no yield or mean. The first collision changes smoothly with the aim and the energy, but what leaves and what damage stays can change wholly with a shift of a few tenths of an Å, as a real surface's vibrations would bring. The surface is undamaged, where one under a plasma is soon disordered. The electrons stay in their ground state, so an ion's neutralisation energy and any heating of the electrons are left out. Along the part of its path that lies no more than 1 Å outside the slab, Lindhard and Scharff's formula puts the projectile's loss to them at 0.9 eV (2% of its energy), which is only a rough guide for so slow an atom. The usual cells' sizes and frictions were tested with the learned potential NEP89 and a ZBL repulsion, on 780 impacts of Ar at 25 to 75 eV on 13 surfaces, against cells of about 800 to 1,500 atoms, which for the amorphous ones were wider but no deeper. The projectile's fate was the same in 97%, and the energy that it kept differed by a mean 0.4% of the impact's. Where either cell lost an atom off its top, both lost as many in about 70%. The counts of broken bonds differed by 28% of their mean. This sort of impact hasn't been checked against measurements.", "depths": "Depths count down from the host's top, which is the highest atom of its own elements in the slab at rest, outside any loose molecule, and are negative above that. Bonds are judged by distance.", "first_atoms_near_the_line_of_flight_in_r²SCAN": [{"atom": "F", "depth_Å": -1.51, "off_the_line_by_Å": 0.59, "bonded_to": "1 Si", "its_shortest_bond_Å": 1.61, "Bader_charge_e": -0.84}, {"atom": "Si", "depth_Å": 0.0, "off_the_line_by_Å": 0.1, "bonded_to": "3 Si and 1 F", "its_shortest_bond_Å": 1.61, "Bader_charge_e": 0.87}, {"atom": "Si", "depth_Å": 1.2, "off_the_line_by_Å": 1.95, "bonded_to": "4 Si", "its_shortest_bond_Å": 2.35}, {"atom": "Si", "depth_Å": 4.0, "off_the_line_by_Å": 1.18, "bonded_to": "4 Si", "its_shortest_bond_Å": 2.34}], "outcome_in_r²SCAN": "The Ar is reflected, and keeps 1.08 eV (2.2% of its energy). Nothing else leaves within 463 fs. Once relaxed, atoms of the slab that have moved by over 1 Å: 1 F (it began 1.5 Å above the host's top). The furthest move is 5.58 Å. Bonds between its remaining atoms that are broken: 1 Si–F. New ones: 1 Si–F (1.97 Å).", "the_trajectory_in_r²SCAN": {"fs": 463, "steps": 219, "the_projectile's_greatest_depth_Å": -0.34, "its_closest_approaches_Å": {"F": 1.38, "Si": 1.86}, "falls_to_a_lower_electronic_state": ["0.23 eV at 60 fs", "0.01 eV at 234 fs"], "what_came_clear": [{"what": "Ar", "through": "the top", "clear_after_fs": 225, "kinetic_energy_far_away_eV": 1.08, "degrees_from_the_normal": 29, "turned_by_degrees": 151, "cost_of_the_rest_of_its_way_when_taken_out_eV": 0.04}], "greatest_kinetic_energy_of_one_of_the_slab's_atoms_eV": {"Si": {"in_the_trajectory": 14.98, "from_a_head-on_collision_of_two_free_atoms": 48.48}, "F": {"in_the_trajectory": 27.67, "from_a_head-on_collision_of_two_free_atoms": 43.68}}, "where_the_energy_is_at_the_end_eV": {"the_motion_of_all_that_left": 1.08, "the_motion_of_all_that_stayed": 10.31, "potential_energy": 17.8, "taken_up_by_friction": 20.7, "lost_in_changes_of_electronic_state": 0.24, "lost_by_the_total's_error": -0.14}, "some_steps": {"columns": ["fs", "the projectile's depth, Å", "its kinetic energy, eV", "its nearest atom, Å", "the slab's kinetic energy, eV", "the potential energy, eV"], "rows": [[0.8, -4.69, 50.01, "F 3.23", 0.0, -0.01], [5.0, -4.04, 49.87, "F 2.59", 0.0, 0.13], [9.2, -3.39, 48.1, "F 1.98", 0.04, 1.86], [13.6, -2.75, 37.07, "F 1.47", 1.87, 11.1], [16.7, -2.37, 25.59, "F 1.38", 8.72, 15.78], [19.1, -2.14, 19.87, "F 1.50", 17.66, 12.52], [25.8, -1.61, 15.13, "Si 1.96", 30.11, 4.78], [34.4, -1.09, 8.53, "Si 1.93", 31.86, 9.64], [73.3, -0.36, 0.84, "Si 2.84", 30.44, 17.24], [114.2, -0.52, 0.32, "Si 2.78", 14.24, 32.37], [149.9, -1.1, 0.94, "F 2.88", 11.16, 33.4], [203.9, -2.2, 1.13, "F 3.39", 14.07, 27.66], [245.9, null, null, null, 11.8, 27.71], [453.7, null, null, null, 10.62, 17.94]]}}, "the_hardest_collision": {"about": "The step with the greatest force on the projectile, before anything had left. Its potential energy counts from the slab at rest and the projectile far away, and is a single point in each method on r²SCAN's structures. ", "fs": 16.7, "depth_Å": -2.37, "nearest_atom": "F", "distance_Å": 1.38, "r²SCAN_force_eV_per_Å": 40.7, "the_projectile's_kinetic_energy_eV": 25.59, "potential_energy_eV": {"r²SCAN": 15.79, "r²SCAN+rVV10": 15.65, "PBEsol": 14.99, "RPBE": 16.04}, "the_methods'_spread": "1.05 eV, which is 2% of the impact's energy"}, "afterwards": {"about": "The slab was relaxed in r²SCAN to forces of 0.02 eV/Å, which can leave a few tenths of an eV of strain. The lasting energy is that of this slab, and of each atom or group that was taken out, relaxed and at rest, over the untouched slab's and the free projectile's. The other methods' are single points on r²SCAN's structures. One k-point couples the damage to its periodic images, so each method's value includes +0.03 eV, by which a shifted 2×2 mesh changes r²SCAN's on the same structures.", "lasting_energy_eV (negative is downhill)": {"r²SCAN": 3.82, "r²SCAN+rVV10": 3.74, "PBEsol": 3.3, "RPBE": 3.75}, "methods_on_its_sign": "they agree", "starting_places_with_no_like_atom_within_1_Å": "1 F", "the_furthest_moves_of_over_1_Å": ["F from -0.48 0.35 1.51 to -3.17 3.02 -2.59"]}, "starting_structure": {"about": "36 atoms at and beneath the first contact, relaxed in r²SCAN. All places are in Cartesian Å, with x and y from the aim, and z from the host's top. The line of flight crosses x = y = 0 at z = 0.00.", "cell": [[10.872, 10.872, 0.0], [-10.872, 10.872, 0.0], [0.0, 0.0, 27.2]], "r²SCAN_gap_on_these_k-points_eV": 1.16, "atoms": ["F 1.99 -2.12 1.52", "F 4.71 0.59 1.52", "F -3.45 3.31 1.52", "F -0.73 -4.84 1.52", "F -0.48 0.35 1.51", "F 2.24 3.06 1.51", "F -3.20 -2.37 1.51", "Si -0.09 -0.03 0.00", "Si 1.62 -1.74 0.00", "Si 2.62 2.68 0.00", "Si -2.81 -2.75 0.00", "Si 4.33 0.97 0.00", "Si -1.10 -4.46 0.00", "Si -3.82 3.69 0.00", "Si 3.42 -0.83 -1.19", "Si -2.01 4.60 -1.19", "Si -4.73 1.88 -1.19", "Si 0.82 1.77 -1.20", "Si -1.90 -0.95 -1.20", "Si 0.71 -3.55 -1.20", "Si 3.54 4.49 -1.20", "Si -4.62 -3.66 -1.20", "Si -0.60 3.19 -2.46", "Si -3.31 0.47 -2.46", "Si 4.84 -2.25 -2.46", "Si 2.12 -4.97 -2.46", "Si 2.12 0.47 -2.67", "Si -0.59 -2.25 -2.67", "Si -1.95 1.83 -3.85", "Si 0.77 4.54 -3.85", "Si -4.67 -0.89 -3.85", "Si 0.77 -0.89 -4.00", "Si 3.48 1.83 -4.00", "Si -1.95 -3.61 -4.00", "Si -0.62 0.49 -5.28", "Si 2.15 -2.28 -5.28"]}, "run_times": ["r²SCAN relaxation in VASP (192 atoms): 1,748 s on 32 vCPUs (AMD EPYC).", "single points of a free atom or molecule in VASP, in several spin states (r²SCAN) (1 atoms): 32 s on 16 vCPUs (AMD EPYC).", "a leg of a r²SCAN trajectory in VASP, 6 runs (193 atoms): 3,669 to 7,472 s each on 32 vCPUs (AMD EPYC, Intel Xeon).", "r²SCAN relaxation in VASP, after an impact, 2 runs (192 atoms): 1,572 to 8,022 s each on 32 vCPUs (AMD EPYC).", "single points in VASP (r²SCAN, r²SCAN+rVV10, PBEsol, RPBE), 3 runs (192 to 193 atoms): 603 to 1,951 s each on 32 vCPUs (AMD EPYC, Intel Xeon).", "single points of a free atom or molecule in VASP, in several spin states (r²SCAN, r²SCAN+rVV10, PBEsol, RPBE) (1 atoms): 54 s on 16 vCPUs (AMD EPYC).", "single point in VASP (r²SCAN), 2 runs (192 atoms): 613 to 1,005 s each on 32 vCPUs (AMD EPYC, Intel Xeon).", "r²SCAN single point in VASP, with Bader's charges by critic2 (192 atoms): 302 s on 32 vCPUs (Intel Xeon)."]}